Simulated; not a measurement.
{"material": "Fm-3m TiN(100) on F-43m AlSb(110)", "family": "metals on semiconductors and insulators", "design": {"substrate": "AlSb", "film": "TiN", "fit": 1}, "method": "One abrupt interface between two stoichiometric slabs in vacuum, at 0 K, with the film strained to the substrate. Indices are on the axes of each space group's standard setting. Each crystal was relaxed beforehand in r²SCAN+rVV10 in VASP. The learned potential PET-MAD ranked its faces and endings, and with D3 chose the arrangement, and but for magnetic metals and some other magnets set the film's thinning and inner displacements and each slab's far face, which DFT holds as they are. r²SCAN+rVV10 in our DFT code (PAW, 480 eV, dipole correction) relaxed up to 6 Å on each side of the interface, and the same atoms of each slab alone, for up to three pairs of endings. The values are those of the pair with the highest work of separation less the cost of its two cuts, which is the potential's less what the bare slabs gain in DFT. Band edges are those of the unstrained bulk crystals in HSE06, plus any spin–orbit shift from r²SCAN in VASP, lined up by the atoms' potentials in each slab's middle, and followed to the interface along any field there.", "check_against_measurements": {"summary": "The barriers were compared with published measurements on 249 pairs, whatever face was measured and with a pair's two barriers related by its measured gap, and were 0.45 eV off for electrons and 0.53 for holes (root mean square), with the largest misses on wide gaps. Their differences between two substrates under one metal beat predicting none, though for electrons only narrowly without the gaps of over 5 eV, but those between two metals on one substrate didn't: they were 0.44 eV off against 0.38, though 70% of those measured at 0.2 eV or more had the right sign. The works were compared with those of 62 pairs, mostly from liquid drops on ceramics or glass and then raised by 28% (the median by which the solid metals' calculated surface energies exceed their liquids' measured surface tensions), and were 0.76 J/m² too high on average, most of all on nitrides, SiC and diamond, and their differences were worse than predicting none (1.04 against 0.54 J/m²). The dipole is unchecked. Where two metals' barriers were calculated to differ by 0.65 eV or more, the measured difference was typically a third of that, so a ranking of metals is the calculation's, and may not hold in real contacts. The 25 electron barriers that were calculated at 0.6 eV or less, with 1.5 eV or more for holes, were 0.5 eV too low on average. About a fifth of the library was added after this comparison: most of its magnets, ordered alloys and semimetals, every crystal of over 24 atoms, and those with Pr, Nd or a noble gas. Eleven electron barriers with those metals, seven of them Cr's, were then 0.77 eV off, or 0.43 without Cr on BN, which was 2.2 eV too low. Three more were stopped unfinished.", "properties": {"electron barrier": {"bar": "missed, with an error in a change of substrate of 0.63 eV, against a bar of 0.40 and 1.31 for predicting no change", "least_change_taken_as_resolved": "0.65 eV"}, "hole barrier": {"bar": "missed, with an error in a change of substrate of 0.80 eV, against a bar of 0.40 and 1.71 for predicting no change", "least_change_taken_as_resolved": "0.8 eV"}}, "failed": {"a barrier's change between two metals on one substrate": "an error of 0.44 eV, against a bar of 0.40 and 0.38 for predicting no change", "work of separation": "an error in a change of 1.04 J/m², against a bar of 0.45 and 0.54 for predicting no change"}}, "known_limit": "Against measurements of liquid metals on crystals with a gap, this method's works of separation did worse than predicting no change. They are those of ideal, clean faces, and can be many times the measured ones, above all on diamond, SiC and nitrides. Our DFT code often warns that a k-mesh, which is shifted off Γ, lacks the crystal's symmetry. For 107 bulk crystals with that warning, the HSE06 gaps were within 0.1 eV of VASP's. Its effect on the slabs is untested.", "warnings": ["Nothing tests how far the two crystals would react in time, or whether this interface could be grown. Other faces, endings or oxygen contents can give very different values."], "substrate": {"formula": "AlSb", "space_group": "F-43m", "lattice_lengths_A": [6.165, 6.165, 6.165], "face": "(110)", "cells_in_the_ending": 1, "outer_planes_before_relaxing": "AlSb, AlSb at 2.2 Å", "on_the_relaxed_bare_face": "each element's outermost atom lies at a depth of 0.0 Å for Sb and 0.8 Å for Al", "hse06_gap_eV": 1.55, "r2scan_rvv10_gap_without_spin_orbit_coupling_eV": 1.45, "spin_orbit_coupling_included": true, "bare_ionisation_energy_eV": 5.07, "bare_electron_affinity_eV": 3.51}, "film": {"formula": "TiN", "space_group": "Fm-3m", "lattice_lengths_A": [4.233, 4.233, 4.233], "face": "(100)", "cells_in_the_ending": 1, "outer_planes_before_relaxing": "TiN, TiN at 2.1 Å", "on_the_relaxed_bare_face": "each element's outermost atom lies at a depth of 0.0 Å for N and 0.2 Å for Ti", "note": "The lattice lengths are the unstrained crystal's, and the bare levels the strained film's.", "bare_work_function_eV": 2.85}, "fit": "6 cells of TiN(100) on 2 of AlSb(110), with [011] along [001], in 53.8 Å² and 116 atoms; the film is strained by +3.0% and −2.9% in the plane and +0.1% along its normal", "values": {"electron_barrier_eV": 1.02, "hole_barrier_eV": 0.54, "work_of_separation_J_per_m2": 0.72, "shortest_distance_across_A": 1.98, "interface_dipole_eV": -1.68}, "standard_errors": {}, "definitions": {"electron_barrier_eV": "The substrate's conduction edge less the Fermi level.", "hole_barrier_eV": "The Fermi level less the substrate's valence edge.", "work_of_separation_J_per_m2": "The energy to part the interface into two relaxed slabs, with the film still strained.", "shortest_distance_across_A": "The shortest distance between an atom of the substrate and one of the film.", "interface_dipole_eV": "How far joining raises the film's levels against the substrate's, from where a common vacuum level puts them."}, "search": ["the learned potential PET-MAD, with D3's dispersion, relaxed 32 placings, and has a work of separation of 0.76 J/m² for this one", "AlSb ends, before relaxing and in one cell of its face, in AlSb, AlSb at 2.2 Å", "TiN ends, before relaxing and in one cell of its face, in TiN, TiN at 2.1 Å"], "other_endings": [], "bonding": "shortest distance across 1.98 Å (N–Al, the film's atom first); contacts within 1.17 times their covalent radii and 0.7 Å of both atoms' shortest: N–Al 3.7 per nm² at 1.98 Å, Ti–Sb 5.6 per nm² at 2.78–2.99 Å", "structure": {"cell_A": [[0.0, 6.165, 0.0], [-8.719, 0.0, 0.0], [0.0, 0.0, 48.0]], "symbols": "Al Sb Al Sb Al Sb Al Sb Al Sb Al Sb Al Sb Al Sb Al Sb Al Sb Al Sb Al Sb Al Sb Al Sb Al Sb Al Sb Al Sb Al Sb Al Sb Al Sb Al Sb Al Sb Ti N Ti N Ti N Ti N Ti N Ti N Ti N Ti N Ti N Ti N Ti N Ti N Ti N Ti N Ti N Ti N Ti N Ti N Ti N Ti N Ti N Ti N Ti N Ti N Ti N Ti N Ti N Ti N Ti N Ti N Ti N Ti N Ti N Ti N Ti N Ti N", "substrate_atoms": 44, "positions_from_the_learned_potential_A": [[-4.37, 0.49, 7.34], [-2.18, 1.73, 6.53], [-2.18, 3.06, 8.86], [-4.36, 4.61, 9.0], [-4.36, 0.02, 11.16], [-2.18, 1.57, 11.11], [-2.18, 3.08, 13.31], [-4.36, 4.62, 13.31], [-4.36, 0.0, 15.49], [-2.18, 1.54, 15.49], [-2.18, 3.08, 17.67], [-4.36, 4.62, 17.67], [-4.36, 0.0, 19.85], [-2.18, 1.54, 19.85], [-2.18, 3.08, 22.03], [-4.36, 4.62, 22.03], [-4.41, 6.13, 24.26], [-2.18, 1.43, 24.09], [-2.19, 3.21, 26.01], [-4.39, 4.58, 26.49], [-4.07, 0.02, 28.65], [-2.18, 1.69, 28.06], [-0.01, 0.49, 7.34], [-6.54, 1.73, 6.53], [-6.54, 3.06, 8.86], [-8.72, 4.61, 9.0], [-0.0, 0.02, 11.16], [-6.54, 1.57, 11.11], [-6.54, 3.08, 13.31], [-8.72, 4.62, 13.31], [0.0, 0.0, 15.49], [-6.54, 1.54, 15.49], [-6.54, 3.08, 17.67], [0.0, 4.62, 17.67], [-8.72, 0.0, 19.85], [-6.54, 1.54, 19.85], [-6.54, 3.08, 22.03], [-8.72, 4.62, 22.03], [-8.68, 6.13, 24.26], [-6.54, 1.55, 24.19], [-6.55, 3.03, 26.4], [-8.7, 4.58, 26.48], [-0.3, 0.01, 28.65], [-6.54, 1.22, 28.32], [-6.54, 6.03, 41.29], [-7.99, 4.49, 41.47], [-8.0, 4.49, 39.29], [-6.54, 6.03, 39.31], [-6.54, 6.04, 37.21], [-7.99, 4.49, 37.18], [-8.0, 4.49, 35.08], [-6.54, 6.03, 35.12], [-6.54, 6.05, 33.02], [-8.01, 4.49, 33.0], [-7.96, 4.46, 31.03], [-6.54, 5.98, 30.98], [-3.63, 6.03, 41.29], [-5.09, 4.49, 41.47], [-5.09, 4.49, 39.29], [-3.63, 6.03, 39.31], [-3.64, 6.04, 37.21], [-5.09, 4.49, 37.18], [-5.08, 4.49, 35.08], [-3.63, 6.03, 35.07], [-3.62, 6.06, 32.92], [-5.08, 4.49, 33.0], [-5.12, 4.46, 31.03], [-3.69, 6.0, 30.6], [-0.73, 6.03, 41.29], [-2.18, 4.49, 41.47], [-2.18, 4.49, 39.29], [-0.73, 6.03, 39.31], [-0.73, 6.04, 37.21], [-2.18, 4.49, 37.18], [-2.18, 4.49, 35.04], [-0.73, 6.03, 35.07], [-0.75, 6.06, 32.93], [-2.18, 4.5, 32.92], [-2.18, 4.41, 30.91], [-0.67, 6.0, 30.6], [-6.54, 2.95, 41.29], [-7.99, 1.41, 41.47], [-8.0, 1.41, 39.29], [-6.54, 2.95, 39.31], [-6.54, 2.95, 37.21], [-7.99, 1.41, 37.18], [-8.0, 1.41, 35.07], [-6.54, 2.95, 35.12], [-6.55, 2.93, 33.04], [-8.0, 1.4, 32.98], [-7.94, 1.46, 30.93], [-6.54, 3.02, 30.93], [-3.63, 2.95, 41.29], [-5.09, 1.41, 41.47], [-5.09, 1.41, 39.29], [-3.63, 2.95, 39.31], [-3.64, 2.95, 37.21], [-5.09, 1.41, 37.18], [-5.09, 1.4, 35.07], [-3.63, 2.95, 35.1], [-3.61, 2.92, 32.98], [-5.09, 1.41, 32.98], [-5.15, 1.46, 30.93], [-3.66, 2.97, 30.85], [-0.73, 2.95, 41.29], [-2.18, 1.41, 41.47], [-2.18, 1.41, 39.29], [-0.73, 2.95, 39.31], [-0.73, 2.95, 37.21], [-2.18, 1.41, 37.18], [-2.18, 1.41, 35.05], [-0.73, 2.95, 35.1], [-0.75, 2.92, 32.98], [-2.18, 1.4, 32.93], [-2.19, 1.48, 30.82], [-0.7, 2.97, 30.85]], "relaxed_positions_A": [[-4.37, 0.49, 7.34], [-2.18, 1.73, 6.53], [-2.18, 3.06, 8.86], [-4.36, 4.61, 9.0], [-4.36, 0.02, 11.16], [-2.18, 1.57, 11.11], [-2.18, 3.08, 13.31], [-4.36, 4.62, 13.31], [-4.36, 0.0, 15.49], [-2.18, 1.54, 15.49], [-2.18, 3.08, 17.67], [-4.36, 4.62, 17.67], [-4.36, 0.0, 19.85], [-2.18, 1.54, 19.85], [-2.18, 3.08, 22.03], [-4.36, 4.62, 22.03], [-4.41, 6.14, 24.26], [-2.18, 1.43, 24.09], [-2.18, 3.19, 26.02], [-4.37, 4.58, 26.48], [-4.08, 0.03, 28.66], [-2.18, 1.68, 28.1], [-0.01, 0.49, 7.34], [-6.54, 1.73, 6.53], [-6.54, 3.06, 8.86], [-8.72, 4.61, 9.0], [-0.0, 0.02, 11.16], [-6.54, 1.57, 11.11], [-6.54, 3.08, 13.31], [-8.72, 4.62, 13.31], [0.0, 0.0, 15.49], [-6.54, 1.54, 15.49], [-6.54, 3.08, 17.67], [0.0, 4.62, 17.67], [-8.72, 0.0, 19.85], [-6.54, 1.54, 19.85], [-6.54, 3.08, 22.03], [-8.72, 4.62, 22.03], [-8.67, 6.14, 24.26], [-6.54, 1.56, 24.2], [-6.54, 3.03, 26.43], [-8.71, 4.58, 26.48], [-0.28, 0.03, 28.66], [-6.54, 1.18, 28.34], [-6.54, 6.04, 41.31], [-7.99, 4.5, 41.49], [-8.0, 4.5, 39.31], [-6.54, 6.04, 39.33], [-6.54, 6.04, 37.23], [-7.99, 4.5, 37.2], [-8.0, 4.5, 35.09], [-6.54, 6.04, 35.14], [-6.54, 6.06, 33.03], [-8.0, 4.5, 33.0], [-7.97, 4.44, 31.04], [-6.54, 5.99, 30.99], [-3.64, 6.04, 41.31], [-5.09, 4.5, 41.49], [-5.09, 4.5, 39.31], [-3.64, 6.04, 39.33], [-3.64, 6.04, 37.23], [-5.09, 4.5, 37.2], [-5.09, 4.5, 35.09], [-3.63, 6.04, 35.1], [-3.63, 6.07, 32.98], [-5.08, 4.5, 33.0], [-5.12, 4.44, 31.04], [-3.69, 5.99, 30.58], [-0.73, 6.04, 41.31], [-2.18, 4.5, 41.49], [-2.18, 4.5, 39.31], [-0.73, 6.04, 39.33], [-0.73, 6.04, 37.23], [-2.18, 4.5, 37.2], [-2.18, 4.5, 35.06], [-0.73, 6.04, 35.1], [-0.74, 6.07, 32.98], [-2.18, 4.5, 32.94], [-2.18, 4.41, 30.96], [-0.68, 5.99, 30.58], [-6.54, 2.96, 41.31], [-7.99, 1.42, 41.49], [-8.0, 1.42, 39.31], [-6.54, 2.96, 39.33], [-6.54, 2.96, 37.23], [-7.99, 1.42, 37.2], [-8.0, 1.41, 35.09], [-6.54, 2.96, 35.14], [-6.54, 2.93, 33.06], [-8.0, 1.41, 33.0], [-7.93, 1.48, 30.96], [-6.54, 3.01, 30.95], [-3.64, 2.96, 41.31], [-5.09, 1.42, 41.49], [-5.09, 1.42, 39.31], [-3.64, 2.96, 39.33], [-3.64, 2.96, 37.23], [-5.09, 1.42, 37.2], [-5.09, 1.41, 35.09], [-3.64, 2.96, 35.13], [-3.62, 2.92, 33.02], [-5.09, 1.41, 33.0], [-5.15, 1.48, 30.96], [-3.65, 2.97, 30.89], [-0.73, 2.96, 41.31], [-2.18, 1.42, 41.49], [-2.18, 1.42, 39.31], [-0.73, 2.96, 39.33], [-0.73, 2.96, 37.23], [-2.18, 1.42, 37.2], [-2.18, 1.41, 35.07], [-0.73, 2.96, 35.13], [-0.75, 2.92, 33.02], [-2.18, 1.41, 32.96], [-2.18, 1.51, 30.87], [-0.71, 2.97, 30.89]], "largest_force_eV_per_A": 0.051}, "run_times": ["structure search with the learned potential PET-MAD and D3 (116 atoms): 150 s on 16 vCPUs (AMD EPYC).", "r²SCAN+rVV10 potentials and edges of a bulk crystal in our DFT code (2 atoms): 8 s on 16 vCPUs (AMD EPYC).", "HSE06 band edges of a bulk crystal in our DFT code (2 atoms): 15 s on 16 vCPUs (AMD EPYC).", "r²SCAN+rVV10 relaxation of a slab in our DFT code, 3 runs (44 to 116 atoms): 18 to 599 s each on 16 vCPUs (AMD EPYC, Intel Xeon).", "r²SCAN+rVV10 single point of a slab in our DFT code, 3 runs (44 to 116 atoms): 53 to 170 s each on 16 vCPUs (AMD EPYC, Intel Xeon)."]}